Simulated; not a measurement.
{"series": "The Σ19 (532)[-111] symmetric tilt boundary in diamond crystals", "what_changes": "the crystal", "about": "These values are gathered from the members' own records, and the series may have further members that aren't given here. A pair of members is compared in the methods that have both. The methods disagree on it if two put it in opposite orders, each by more than any stated margin, and it's otherwise too close to tell if one is within that margin. Signs are counted likewise. A percentage is null where the mean size is within the margin. Agreement between methods doesn't show that they're right.", "quantities": [{"quantity": "the boundary's energy, in J/m²", "methods_and_checks": ["DFT at 0 K in the DFT code, on the lowest form that a search with potentials found, but for any that was set aside. r²SCAN relaxed it, and HSE06 and PBEsol are single points, scaled to their own bulk volumes. The parted faces keep the boundary's repeat, with no larger reconstruction, and may keep part of the boundary. A larger repeat or a further search may find a weaker cut. Our energies of semiconductors' boundaries have no lab check, as we found no usable measurement in Si or Ge."], "members": [{"member": "Ge", "note": "Few or none of the search's random starts led straight to this form, so a lower one may well exist. The grains are distorted even in their middles (an atom's neighbours lie up to 0.23 Å from their places), so the two boundaries interact. ", "r²SCAN": 0.744, "HSE06": 0.742, "PBEsol": 0.629}, {"member": "Si", "r²SCAN": 0.885, "HSE06": 0.875, "PBEsol": 0.748}], "agreement": {"margin": 0.02, "all methods": {"on_each_member's_sign": {"agree": 2, "disagree": 0}, "on_each_pair's_order": {"agree": 1, "disagree": 0}}, "HSE06 against r²SCAN": {"on_each_member's_sign": {"agree": 2, "disagree": 0}, "on_each_pair's_order": {"agree": 1, "disagree": 0}, "mean_difference": -0.006, "mean_absolute_difference_as_percent_of_the_mean_size": 0.7, "mean_absolute_difference_in_changes_between_members_as_percent_of_their_mean_size": 5.7}, "PBEsol against r²SCAN": {"on_each_member's_sign": {"agree": 2, "disagree": 0}, "on_each_pair's_order": {"agree": 1, "disagree": 0}, "mean_difference": -0.126, "mean_absolute_difference_as_percent_of_the_mean_size": 15.5, "mean_absolute_difference_in_changes_between_members_as_percent_of_their_mean_size": 15.6}}}, {"quantity": "the work of separation, in J/m²", "methods_and_checks": ["DFT at 0 K in the DFT code, on the lowest form that a search with potentials found, but for any that was set aside. r²SCAN relaxed it, and HSE06 and PBEsol are single points, scaled to their own bulk volumes. The parted faces keep the boundary's repeat, with no larger reconstruction, and may keep part of the boundary. A larger repeat or a further search may find a weaker cut. Our energies of semiconductors' boundaries have no lab check, as we found no usable measurement in Si or Ge."], "members": [{"member": "Ge", "note": "Few or none of the search's random starts led straight to this form, so a lower one may well exist. The grains are distorted even in their middles (an atom's neighbours lie up to 0.23 Å from their places), so the two boundaries interact. ", "r²SCAN": 1.77, "HSE06": 1.75, "PBEsol": 1.63}, {"member": "Si", "r²SCAN": 2.46, "HSE06": 2.47, "PBEsol": 2.35}], "agreement": {"margin": 0.04, "all methods": {"on_each_member's_sign": {"agree": 2, "disagree": 0}, "on_each_pair's_order": {"agree": 1, "disagree": 0}}, "HSE06 against r²SCAN": {"on_each_member's_sign": {"agree": 2, "disagree": 0}, "on_each_pair's_order": {"agree": 1, "disagree": 0}, "mean_difference": -0.005, "mean_absolute_difference_as_percent_of_the_mean_size": 0.7, "mean_absolute_difference_in_changes_between_members_as_percent_of_their_mean_size": 4.3}, "PBEsol against r²SCAN": {"on_each_member's_sign": {"agree": 2, "disagree": 0}, "on_each_pair's_order": {"agree": 1, "disagree": 0}, "mean_difference": -0.125, "mean_absolute_difference_as_percent_of_the_mean_size": 5.9, "mean_absolute_difference_in_changes_between_members_as_percent_of_their_mean_size": 4.3}}}, {"quantity": "the excess volume, in Å³/Å²", "methods_and_checks": ["DFT at 0 K in the DFT code, on the lowest form that a search with potentials found, but for any that was set aside. r²SCAN relaxed it, and HSE06 and PBEsol are single points, scaled to their own bulk volumes. The parted faces keep the boundary's repeat, with no larger reconstruction, and may keep part of the boundary. A larger repeat or a further search may find a weaker cut. Our energies of semiconductors' boundaries have no lab check, as we found no usable measurement in Si or Ge."], "members": [{"member": "Ge", "note": "Few or none of the search's random starts led straight to this form, so a lower one may well exist. The grains are distorted even in their middles (an atom's neighbours lie up to 0.23 Å from their places), so the two boundaries interact. ", "r²SCAN": 0.23}, {"member": "Si", "r²SCAN": 0.13}]}]}